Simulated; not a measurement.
{"formula": "AuCr4Se8", "space_group": "F-43m", "property": "magnetic ground state among collinear orders", "method": {"name": "r²SCAN", "program": "dft", "known_error": "On metals of V to Ni other than oxides and halides in our tests, it told rightly whether a magnet has a net moment or is an antiferromagnet in 82 of 96, made strong magnets' net moments 14% too large on average, and gave moments to 13 of 22 that have no magnetic order. Its competing phases and elements may have used any of our builds. Put on one zero, their energies agreed within 0.13 meV per atom in nine of ten, but about one magnetic run in fifty ended in another state."}, "notes": ["The moments are spins alone, and a site's is that within a sphere whose radius is about 0.4 of its atom's shortest bond.", "A label such as Se1 counts that element's sites, in the structure's order.", "The values with spin–orbit coupling rest on a further run, with no atom moved and the spins started along c. All the others leave it out.", "The polarisation is averaged over about 0.1 eV.", "Moments that are too large can reverse the polarisation's sign, as they do in iron.", "In our tests r²SCAN made most magnetic metals' net moments too large, a few by over half. A weak moment can be several times too large, and even a large one may not be real.", "Without a U, r²SCAN can turn an insulating sulfide or selenide with moments into a metal, as r²SCAN did GaV₄S₈ in our tests, though most such metals had no gap in HSE06 either."], "caution": "Some of these results are doubtful; see the notes after them.", "structure": {"cell": {"a": 10.429}, "sites": [["Au", "4a", 0, 0, 0], ["Cr", "16e", 0.3817, 0.3817, 0.3817], ["Se", "16e", 0.1383, 0.1383, 0.1383], ["Se", "16e", 0.6198, 0.6198, 0.6198]], "relaxed_in": "r²SCAN", "starting_structure": "a guess, made by putting other elements into a known structure and scaling its cell"}, "values": {"magnetic_order": "ferromagnetic", "kind_of_order_is_decided_in_this_method": true, "net_moment_μB_per_formula_unit": 10.37, "magnetisation_T": 0.43, "site_moments_μB": {"Au": -0.1, "Cr": 2.79, "Se1": -0.16, "Se2": -0.19}, "spin_polarisation_at_fermi_level_percent": 25, "with_spin_orbit": {"sizes_of_spin_moments_μB": {"Cr": 2.8, "Se": 0.17}, "net_spin_moment_μB_per_formula_unit": 10.5}, "without_it_on_the_same_k_points": {"sizes_of_spin_moments_μB": {"Cr": 2.8, "Se": 0.17}, "net_spin_moment_μB_per_formula_unit": 10.51}, "list_of_orders": [{"order": "parallel spins", "energy_meV_per_magnetic_atom": 0}, {"order": "spins opposed in half of the Cr–Cr pairs at 3.49 Å, none at 3.88 Å and half at 6.39 Å", "energy_meV_per_magnetic_atom": 52}, {"order": "spins opposed in none of the Cr–Cr pairs at 3.49 Å, 2/3 at 3.88 Å and 2/3 at 6.39 Å", "energy_meV_per_magnetic_atom": 62}, {"order": "spins opposed in 2/3 of the Cr–Cr pairs at 3.49 Å, none at 3.88 Å and 2/3 at 6.39 Å", "energy_meV_per_magnetic_atom": 62}]}, "ground_state": {"method": "r²SCAN", "program": "dft", "energy_above_hull_meV_per_atom": 46}, "notes_on_the_results": {"notes": ["By their coarse meshes of k-points, the list's energies can be several meV off.", "This is the lowest state found from seven collinear starts. The list's distances and energies, per Cr, are from rougher runs with fewer k-points, on the structure relaxed from parallel spins. With the two compared states relaxed and with the full k-points, the best other state lies 49 meV per Cr higher. The list leaves out further states, from +103 up."]}}